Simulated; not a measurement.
{"formula": "YMn6In6", "space_group": "Imm2", "property": "orbital make-up of the electronic states", "method": {"name": "r²SCAN, with Löwdin's projections of the states", "program": "our DFT code", "known_error": "In our tests on 61 crystals, our DFT code and VASP agreed within 0.05 eV on a centre and 1 point on a share nine times in ten, but another choice of orbitals often changes a share by 10 to 60% of itself, and typically moves a centre by 0.1 eV, or by 0.3 for an early metal's d and 0.7 for a metal's p."}, "notes": ["Our DFT code projects the states on free atoms' orbitals, made orthogonal by Löwdin's method, and our own script averages over energy, so counts and shares are approximate.", "A shell's centre is the mean energy of the middle 80% of its filled states, over all its element's atoms, and its marks are the means around their 10% and 90% points. Its count includes its share of the bonds, so a formally empty shell has one too.", "Energies are from the Fermi level, and states are counted down to −12 eV, or −17 for Y 4d, In 5s and In 5p. A shell may have gaps between its marks, so its centre is a mean and needn't be a level. Weight in a distant band can pull a mark far out, and the centre too.", "Densities of states are of both spins, and are converged to about 5%, except beside narrow peaks and in dips. Those at the Fermi level are averaged over about 0.1 eV, so beside a steep edge they take in its tail.", "The rest of the states lies in shells that aren't named, such as most elements' outer s, or in no orbital, as between the atoms. Most metals' empty p shells aren't projected on, so their neighbours' counts and shares take in part of that weight.", "The d shell of Y is wide enough to take in part of the neighbours' states, so its weight in the filled states and at the Fermi level can be too high.", "These states are calculated without spin–orbit coupling, which would split In 5p.", "The remaining notes are on the crystal's structure and ground state.", "A non-collinear magnetic order, of which none was calculated, may be lower.", "r²SCAN can give a metal moments that are too large, or that the real one lacks, and can choose the wrong order.", "r²SCAN's large moments on Mn made several metals' volumes over 5% too large in our tests."], "values": {"filled_shells": {"Y 4d": {"electrons_per_atom": 2.3, "centre_eV": -2.28, "lower_mark_eV": -6.1, "upper_mark_eV": -0.4}, "Mn 3d": {"electrons_per_atom": 5.6, "centre_eV": -3.26, "lower_mark_eV": -4.3, "upper_mark_eV": -1.2}, "In 5s": {"electrons_per_atom": 1.3, "centre_eV": -5.81, "lower_mark_eV": -8.7, "upper_mark_eV": -1.8}, "In 5p": {"electrons_per_atom": 2.5, "centre_eV": -3.1, "lower_mark_eV": -7.0, "upper_mark_eV": -0.7}}, "states_at_the_fermi_level_per_eV_per_atom": 0.59, "mean_states_per_eV_per_atom_in_ranges_from_the_fermi_level": {"−1.5 to 0 eV": 0.54, "−0.3 to 0 eV": 0.6, "0 to 0.3 eV": 0.57, "0 to 1.5 eV": 0.84}, "shares_at_the_fermi_level_percent": {"Mn 3d": 59, "In 5p": 21, "Y 4d": 8, "In 5s": 4, "the rest": 8}, "states_at_the_fermi_level_per_eV_per_atom_of_its_element": {"Y 4d": 0.62, "Mn 3d": 0.76, "In 5s": 0.052, "In 5p": 0.27}}, "structure": {"cell": {"a": 9.403, "b": 9.652, "c": 5.614}, "sites": [["Y", "2a", 0, 0, 0], ["Mn", "4c", 0.2434, 0, 0.4925], ["Mn", "8e", 0.2491, 0.2539, 0.7575], ["In", "4c", 0.3389, 0, 0.9835], ["In", "4d", 0, 0.1708, 0.5056], ["In", "4d", 0, 0.343, 0.0146]], "relaxed_in": "r²SCAN", "starting_structure": "a guess, made by putting other elements into a known structure and scaling its cell"}, "ground_state": {"method": "r²SCAN", "program": "our DFT code", "energy_above_hull_meV_per_atom": 13, "magnetic_order": "antiferromagnetic"}, "notes_on_the_results": {"notes": ["Within 1.5 eV of the Fermi level the density of states, per eV and atom and averaged over about 0.1 eV, is highest (1.18) at +1.05 eV. Within 1.5 eV of the Fermi level it is lowest (0.38) at −0.70 eV.", "The remaining notes are on the crystal's structure and ground state.", "The crystal's relaxation began in space group Immm with 13 atoms in the primitive cell, and didn't keep that symmetry.", "Against the structure on which the magnetic orders were first compared, the lowest one's relaxation shifts atoms by up to 0.12 Å."]}, "run_times": {"this_property": ["Our DFT code, r²SCAN single point with density of states (26 atoms, 112 k-points, 588-point k-mesh for the density of states, spin-polarised): 9.4 min on 16 vCPUs (AMD EPYC)."]}}